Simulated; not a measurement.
{"film": "amorphous In–Ga–Zn oxide (In:Ga:Zn = 2:1:1)", "defect": "an oxygen vacancy", "series": "Oxygen vacancies in amorphous In–Ga–Zn oxide (In:Ga:Zn = 2:1:1), from site to site", "method": "Plane-wave PAW DFT in our DFT code, at the one k-point (¼, ¼, ¼) and at the film's own fixed lattice. r²SCAN found the structures, with the middle of a smooth cutoff at 330 eV in the searches and then at 540 eV. HSE06, DD-PBE0 and HISS are single points at those structures, at 510 eV. DD-PBE0 has 1/ε∞ = 0.267 of exact exchange, by the film's calculated ε∞, and HISS is a double range-separated hybrid. An even number of electrons was relaxed without spin, and then tested for a lower magnetic state in r²SCAN, but in the hybrids only at saddles with a narrow gap. \"HSE06, relaxed\" is no single point, but has each structure converged again in HSE06. At each charge DFT relaxed starting structures about the site, and for a full shell that stayed there a learned potential proposed more. The lowest form at the site was taken, which needn't be the lowest in the cell. Where hops were searched, it then settled, step by step, into any lower minimum that it reaches with its electrons kept, either over less than 0.2 eV or, if that minimum is no hop away, by a way no higher than its lowest hop. Values are for the settled form unless they say otherwise. A vacancy lies at that O site of the perfect film which is left over when all O are matched to those by the least movement, so it can move while trapped electrons stay on some of the same metals. An ionised one often settles at another site, and its main level then includes that move. Annealing, which wasn't done, would let an ionised one find lower sites and the glass close up further about it, and so raise its levels. A hop moves an O or H by over 1.5 Å to another site, or changes what an H is bonded to. It keeps any trapped electrons at every minimum and saddle on its way, and in r²SCAN has a barrier back of at least 0.15 eV. Its barrier is r²SCAN's highest saddle over the start, with no zero-point energy or correction for images. Where it has several, those within 0.1 eV of that one were tested too, and some lower ones, as where its prefactor is large. Its rate adds the waiting time over any of them that lengthens the wait by a quarter or more in some method. An untested one may still be the slowest. A rate is along that one way, and counts no time in any minimum but the start. A hop's end may fall further. A single hop may be undone, so these aren't the activation energies of diffusion. Climbing-image nudged elastic bands (NEBs) ran towards the likeliest neighbouring minima. A saddle was sought at each hump, and any that converged was relaxed down both sides, until saddles, or NEBs with no hump, joined the two ends, or a few rounds had run. The lowest hops found are given, with each sort of end in turn. Rates are from harmonic transition-state theory with quantum modes and no thermal expansion, times Skodje and Truhlar's tunnelling factor for a parabolic barrier. A prefactor is one saddle's rate divided by exp(−barrier/kT), so it includes the zero-point energy, which the barrier leaves out. Every method's rate has r²SCAN's prefactor, in which any other mode within 15 cm⁻¹ of zero counts as 15. The modes are the whole cell's, at the lower cutoff. Structures and charges are r²SCAN's. In, Ga and Zn count as bonded to O within 2.65, 2.35 and 2.5 Å, and to H within 2.45, 2.2 and 2.25. A bond to O is broken or made if it passes that by 0.15 Å on both sides. Coordinates are in Å from the O, the vacant site, the H or the middle of two H.", "film's_making": "The film is modelled by 8 cubic, periodic and stoichiometric cells of 171 atoms, with no surface and no hydrogen of their own. A learned potential cooled each from a melt, at 10 K/ps from 1,900 to 700 K, at no pressure. r²SCAN relaxed the cells to zero pressure, though a cube keeps a shear stress of about 1 GPa, and aged them: it put a vacancy (neutral, and +2) or a proton at each O, or a hydride beside each metal atom, relaxed, undid that and relaxed again, and kept any form that was over 0.04 eV lower with no O–O or metal–metal bond. A wider search can still find lower ones. A sputtered or ALD film isn't made so, and its structure may differ.", "known_errors": "At 34 sites r²SCAN's search was repeated with twice the effort and another seed. Of their 50 lowest barriers, 37 stayed within 0.05 eV. The rest moved by a median of 24%, and three several-fold, mostly as the defect began in another form. At the full cutoff and with opposite finite differences, 12 hops' r²SCAN prefactors moved by 0.08 of a decade (root mean square; 20%), but the harmonic approximation itself wasn't tested. Converged again in cells eight times as large, in r²SCAN at the lower cutoff, 61 barriers moved by 0.10 eV (root mean square; 12% of their mean), and most where the defect rearranges the film widely. Nine more had saddles whose filled level lay over r²SCAN's conduction edge or within 0.3 eV of it, and at least four of those ionised. Even with their electrons kept at the defect, the nine fell by 25% on average (17% in HSE06 at those structures), and two by over 75%. At the same structures, 31 r²SCAN barriers differed in VASP by 0.05 eV (root mean square; 6%). Against the RPA at the same structures, 36 barriers of defects with H were on average 12% lower in r²SCAN, and 7 to 8% in HSE06 and DD-PBE0, while HISS's scattered by 12%. For 24 of bare vacancies, the root mean square difference was 5% in HSE06 and DD-PBE0, 10% in r²SCAN and 14% in HISS. ", "lab_check": "We found no measured barrier or rate that is known to be this defect's, so these values are unchecked. Models of films' anneals and transistors' drift that were built on like calculations have missed their tests against measurements.", "cell": {"atoms": "In36 Ga18 Zn18 O99", "side_Å": 13.0, "film's_density_g/cm³": 6.1}, "site": "cell 6, site 131 (In3), an O that was chosen at random, apart from its cell's others", "charges": [{"charge": "+2", "start": {"vacant_O_site_in_the_perfect_film,_which_isn't_the_chosen_one": {"its_metals_(and_how_many_O_each_has)": "Ga at 1.97 Å (5 O), In at 2.10 Å (5 O), In at 2.21 Å (6 O), In at 2.22 Å (5 O)", "Bader_charge_e": -1.3, "electron's_potential_energy_over_the_mean_at_O_eV": 0.19}}, "search": "18 relaxations at neighbouring places, 32 NEBs and 33 saddles", "hops": [{"hop": "the vacancy moves", "saddles_on_the_way": 4, "film's_change": {"furthest_move": "O by 2.46 Å", "move_over_0.5_Å": "4 O", "bonds_broken": "5 In–O", "bonds_made": "4 In–O and 2 Ga–O"}, "saddle": {"its_unstable_mode_moves_most": "O", "moving_O's_metals": "In at 2.11 Å (5 O), In at 2.22 Å (5 O), In at 2.42 Å (6 O), In at 2.50 Å (7 O)", "atoms_within_3.5_Å_of_the_moving_O_xyz": "O 0.00 0.00 0.00; In -2.09 0.24 -0.03; In 1.49 -1.53 0.60; In -0.02 2.42 -0.08; Ga -0.04 -1.26 -2.09; In -0.18 0.44 2.45; O 1.75 -1.13 -1.51; O -1.50 1.80 1.43; O -1.88 -0.83 -1.97; O -1.99 -0.95 1.83; O 1.82 -0.32 2.25; O 1.25 2.32 -1.77; O 1.04 2.41 1.80; O 0.41 -2.99 1.65; In 2.84 0.86 -1.77", "imaginary_wavenumber_cm⁻¹": 111}, "end": {"metals_about_the_emptied_site": "In3"}, "end_over_the_start_eV": {"r²SCAN": -0.34, "HSE06": -0.52, "DD-PBE0": -0.55, "HISS": -0.76, "HSE06, relaxed": -0.52}, "barrier_eV": {"r²SCAN": 0.29, "HSE06": 0.41, "DD-PBE0": 0.43, "HISS": 0.57, "HSE06, relaxed": 0.4}, "barrier's_range_across_methods": {"eV": 0.28, "percent_of_their_mean": 67}, "zero-point_change_eV": -0.05, "other_saddles_that_slow_it": [{"over_r²SCAN's_highest_eV": {"r²SCAN": -0.07, "HSE06": -0.06, "DD-PBE0": -0.06, "HISS": -0.06}, "imaginary_wavenumber_cm⁻¹": 53, "zero-point_change_eV": -0.05, "prefactor_THz": {"100 °C": 32.0, "250 °C": 26.0, "400 °C": 24.0}}], "rates": {"100 °C": {"prefactor_THz": 33.0, "log10_of_the_rate_per_second": {"r²SCAN": 9.6, "HSE06": 7.9, "DD-PBE0": 7.7, "HISS": 5.8, "HSE06, relaxed": 8.1}, "range_in_decades": 3.8}, "250 °C": {"prefactor_THz": 28.0, "log10_of_the_rate_per_second": {"r²SCAN": 10.6, "HSE06": 9.4, "DD-PBE0": 9.2, "HISS": 7.8, "HSE06, relaxed": 9.5}, "range_in_decades": 2.7}, "400 °C": {"prefactor_THz": 26.0, "log10_of_the_rate_per_second": {"r²SCAN": 11.1, "HSE06": 10.2, "DD-PBE0": 10.1, "HISS": 9.0, "HSE06, relaxed": 10.3}, "range_in_decades": 2.1}}, "notes": ["Its rates count the other saddle given too, while the barrier and the prefactor beside them are those of r²SCAN's highest alone. A height over it is from single points at both saddles, as the search left them, with spin tested only at a narrow gap. Relaxed HSE06 takes HSE06's."]}, {"hop": "the vacancy moves", "saddles_on_the_way": 1, "at_the_highest": "a rearrangement on the way", "film's_change": {"furthest_move": "O by 1.92 Å", "move_over_0.5_Å": "3 O and 1 In", "bonds_broken": "4 In–O", "bonds_made": "2 In–O and 2 Ga–O"}, "saddle": {"its_unstable_mode_moves_most": "O", "moving_O's_metals": "Ga at 1.98 Å (5 O), In at 2.06 Å (5 O), In at 2.09 Å (5 O), In at 2.64 Å (5 O)", "atoms_within_3.5_Å_of_the_moving_O_xyz": "O 0.00 0.00 0.00; Ga 0.33 -0.05 -1.95; In -1.88 0.83 -0.05; In 1.93 -0.36 0.72; O 2.14 0.33 -1.37; In -1.08 -1.89 1.50; O -1.61 0.48 -2.10; O 0.95 -1.82 1.92; O -1.61 1.18 2.02; O -2.52 -1.39 0.03; O -0.14 -1.86 -2.33; In 0.28 1.66 2.74; O 2.20 0.97 2.28", "imaginary_wavenumber_cm⁻¹": 64}, "end": {"metals_about_the_emptied_site": "In3"}, "end_over_the_start_eV": {"r²SCAN": 0.43, "HSE06": 0.37, "DD-PBE0": 0.36, "HISS": 0.29, "HSE06, relaxed": 0.35}, "barrier_eV": {"r²SCAN": 0.71, "HSE06": 0.68, "DD-PBE0": 0.68, "HISS": 0.68, "HSE06, relaxed": 0.66}, "barrier's_range_across_methods": {"eV": 0.04, "percent_of_their_mean": 7}, "zero-point_change_eV": 0.01, "rates": {"100 °C": {"prefactor_THz": 4.8, "log10_of_the_rate_per_second": {"r²SCAN": 3.1, "HSE06": 3.5, "DD-PBE0": 3.5, "HISS": 3.5, "HSE06, relaxed": 3.7}, "range_in_decades": 0.6}, "250 °C": {"prefactor_THz": 5.3, "log10_of_the_rate_per_second": {"r²SCAN": 5.9, "HSE06": 6.2, "DD-PBE0": 6.2, "HISS": 6.2, "HSE06, relaxed": 6.3}, "range_in_decades": 0.4}, "400 °C": {"prefactor_THz": 5.6, "log10_of_the_rate_per_second": {"r²SCAN": 7.4, "HSE06": 7.6, "DD-PBE0": 7.6, "HISS": 7.7, "HSE06, relaxed": 7.8}, "range_in_decades": 0.3}}}, {"hop": "the vacancy moves", "saddles_on_the_way": 1, "film's_change": {"furthest_move": "O by 2.26 Å", "move_over_0.5_Å": "7 O and 1 In", "bonds_broken": "6 In–O, 1 Ga–O and 1 Zn–O", "bonds_made": "5 In–O, 4 Ga–O and 2 Zn–O"}, "saddle": {"its_unstable_mode_moves_most": "O", "moving_O's_metals": "In at 1.97 Å (5 O), In at 1.99 Å (5 O)", "atoms_within_3.5_Å_of_the_moving_O_xyz": "O 0.00 0.00 0.00; In 1.52 1.23 -0.24; In -1.78 -0.25 0.86; O 2.92 -0.35 -0.56; O -2.84 0.17 -1.06; O -1.93 -2.31 0.61; O -2.01 2.01 1.19; O 0.30 -2.90 -1.01; Zn 2.04 -2.16 -0.89; O -0.17 3.07 -0.53; In -2.00 2.26 -1.01; O -0.29 1.12 3.01; O 1.70 1.63 -2.34; O 1.96 2.42 1.39; In -0.09 3.03 1.66; O -0.38 -0.60 -3.40", "imaginary_wavenumber_cm⁻¹": 115}, "end": {"metals_about_the_emptied_site": "In2GaZn"}, "end_over_the_start_eV": {"r²SCAN": -0.4, "HSE06": -0.55, "DD-PBE0": -0.56, "HISS": -0.71, "HSE06, relaxed": -0.56}, "barrier_eV": {"r²SCAN": 1.14, "HSE06": 1.1, "DD-PBE0": 1.1, "HISS": 1.07, "HSE06, relaxed": 1.09}, "barrier's_range_across_methods": {"eV": 0.07, "percent_of_their_mean": 6}, "zero-point_change_eV": 0.0, "rates": {"100 °C": {"prefactor_THz": 23.0, "log10_of_the_rate_per_second": {"r²SCAN": -2.0, "HSE06": -1.5, "DD-PBE0": -1.5, "HISS": -1.1, "HSE06, relaxed": -1.4}, "range_in_decades": 1.0}, "250 °C": {"prefactor_THz": 26.0, "log10_of_the_rate_per_second": {"r²SCAN": 2.4, "HSE06": 2.8, "DD-PBE0": 2.8, "HISS": 3.1, "HSE06, relaxed": 2.9}, "range_in_decades": 0.7}, "400 °C": {"prefactor_THz": 27.0, "log10_of_the_rate_per_second": {"r²SCAN": 4.9, "HSE06": 5.2, "DD-PBE0": 5.2, "HISS": 5.4, "HSE06, relaxed": 5.3}, "range_in_decades": 0.5}}}]}, {"charge": "0", "start": {"vacant_O_site_in_the_perfect_film": {"its_metals_(and_how_many_O_each_has)": "In at 2.02 Å (5 O), In at 2.06 Å (6 O), In at 2.12 Å (6 O)", "Bader_charge_e": -1.26, "electron's_potential_energy_over_the_mean_at_O_eV": 0.19}, "trapped_electrons": {"of_the_highest_filled_level": "In with 4 O has 23% (and gains 0.69 e), In with 5 O has 12% (and gains 0.35 e)", "closest_of_those_metals": "In–In at 2.87 Å, against 3.56 in the perfect film"}}, "search": "11 relaxations at neighbouring places, 12 NEBs and 12 saddles", "ionising": "It can give electrons to the conduction band. In r²SCAN the lowest such way found has its top 0.70 eV over the start. That is only an upper bound, and has no rate, since the band lies well over its true edge at this k-point. That way is lower than any hop that was found at this charge, so in r²SCAN it would probably ionise first.", "hops": [{"hop": "the vacancy moves", "saddles_on_the_way": 1, "film's_change": {"furthest_move": "O by 3.21 Å", "move_over_0.5_Å": "4 O and 1 In", "bonds_broken": "4 In–O", "bonds_made": "2 In–O"}, "saddle": {"its_unstable_mode_moves_most": "O", "moving_O's_metals": "In at 2.06 Å (6 O), In at 2.07 Å (5 O), In at 2.60 Å (5 O)", "atoms_within_3.5_Å_of_the_moving_O_xyz": "O 0.00 0.00 0.00; In -0.58 0.16 1.97; In 0.71 -1.94 -0.23; O 0.11 2.28 1.15; In -2.43 -0.32 -0.87; In -0.87 2.44 -0.70; O -1.24 -2.19 -1.00; O 1.03 -1.34 -2.32; O -2.51 -0.94 1.21; In 2.01 0.68 -2.34; O 1.64 0.60 2.67; O 2.93 1.21 -0.46; In 2.15 2.07 1.30; O 0.47 2.19 -2.42; Ga -0.73 -1.81 -2.89", "imaginary_wavenumber_cm⁻¹": 164}, "end": {"trapped_electrons": {"of_the_highest_filled_level": "In with 4 O has 13% (and gains 0.63 e), In with 4 O has 10% (and gains 0.50 e)", "closest_of_those_metals": "In–In at 2.79 Å, against 3.20 in the perfect film"}, "metals_about_the_emptied_site": "In3"}, "end_over_the_start_eV": {"r²SCAN": 0.51, "HSE06": 0.32, "DD-PBE0": 0.29, "HISS": 0.07, "HSE06, relaxed": 0.33}, "barrier_eV": {"r²SCAN": 1.94, "HSE06": 2.15, "DD-PBE0": 2.27, "HISS": 2.59, "HSE06, relaxed": 2.16}, "barrier's_range_across_methods": {"eV": 0.65, "percent_of_their_mean": 29}, "zero-point_change_eV": -0.04, "rates": {"100 °C": {"prefactor_THz": 430.0, "log10_of_the_rate_per_second": {"DD-PBE0": -16.0}}, "250 °C": {"prefactor_THz": 410.0, "log10_of_the_rate_per_second": {"DD-PBE0": -7.2}}, "400 °C": {"prefactor_THz": 400.0, "log10_of_the_rate_per_second": {"DD-PBE0": -2.4}}}, "notes": ["At the saddle, in r²SCAN, HSE06, HISS and relaxed HSE06, the highest filled level lies over the conduction edge or within 0.3 eV of it, so in a larger cell the band may take its electrons."]}, {"hop": "the vacancy moves", "saddles_on_the_way": 2, "film's_change": {"furthest_move": "O by 3.11 Å", "move_over_0.5_Å": "1 O and 2 In", "bonds_broken": "4 In–O and 1 Ga–O", "bonds_made": "4 In–O"}, "saddle": {"its_unstable_mode_moves_most": "O", "moving_O's_metals": "Ga at 2.07 Å (5 O), In at 2.31 Å (5 O), In at 2.44 Å (5 O), In at 2.57 Å (6 O), In at 2.64 Å (5 O)", "atoms_within_3.5_Å_of_the_moving_O_xyz": "O 0.00 0.00 0.00; Ga -0.53 -1.66 -1.10; In -2.21 -0.25 0.64; In 2.23 0.68 -0.73; O -0.87 -2.13 0.82; In -0.40 2.42 0.76; In 1.21 -1.92 1.35; O 0.91 2.35 -0.93; O -2.42 -1.21 -1.30; O -0.11 -1.31 -2.93; O 0.49 1.88 2.62; O -2.36 2.27 -0.16; O -1.36 1.34 -2.84; O 1.54 -0.74 3.05", "imaginary_wavenumber_cm⁻¹": 192}, "end": {"trapped_electrons": {"of_the_highest_filled_level": "In with 4 O has 16% (and gains 0.52 e), In with 4 O has 16% (and gains 0.47 e)", "closest_of_those_metals": "In–In at 3.17 Å, against 3.78 in the perfect film"}, "metals_about_the_emptied_site": "In3Ga"}, "end_over_the_start_eV": {"r²SCAN": 1.49, "HSE06": 1.41, "DD-PBE0": 1.41, "HISS": 1.41, "HSE06, relaxed": 1.41}, "barrier_eV": {"r²SCAN": 2.27, "HSE06": 2.42, "DD-PBE0": 2.5, "HISS": 2.87, "HSE06, relaxed": 2.41}, "barrier's_range_across_methods": {"eV": 0.6, "percent_of_their_mean": 24}, "zero-point_change_eV": -0.07, "rates": {"100 °C": {"prefactor_THz": 1600.0, "log10_of_the_rate_per_second": {"HSE06": -17.5, "DD-PBE0": -18.6, "HISS": -23.6, "HSE06, relaxed": -17.4}, "range_in_decades": 6.2}, "250 °C": {"prefactor_THz": 1300.0, "log10_of_the_rate_per_second": {"HSE06": -8.2, "DD-PBE0": -9.0, "HISS": -12.6, "HSE06, relaxed": -8.1}, "range_in_decades": 4.5}, "400 °C": {"prefactor_THz": 1100.0, "log10_of_the_rate_per_second": {"HSE06": -3.1, "DD-PBE0": -3.7, "HISS": -6.5, "HSE06, relaxed": -3.0}, "range_in_decades": 3.5}}, "notes": ["At the saddle, in r²SCAN, the highest filled level lies over the conduction edge or within 0.3 eV of it, so in a larger cell the band may take its electrons.", "Its prefactor is unusually large, as the modes are much softer at the saddle. The harmonic rate may be too high, or another of its saddles may limit it."]}]}], "note_on_the_runs": "A run of rough relaxations has up to four, with the time of all and the steps of the longest.", "run_times": ["rough r²SCAN relaxations of a search, in our DFT code, 10 runs (170 atoms): 135 to 561 s each on 8 vCPUs (AMD EPYC).", "rough r²SCAN bands, with their saddles and descents, in our DFT code, 44 runs (170 atoms): 128 to 1,675 s each on 8 vCPUs (AMD EPYC, Intel Xeon).", "r²SCAN saddle search and single point, in our DFT code, 5 runs (170 atoms): 268 to 437 s each on 8 vCPUs (AMD EPYC).", "single points in HSE06, DD-PBE0, HISS, with the search for lower states, in our DFT code, 8 runs (170 atoms): 46 to 119 s each on one H200.", "HSE06 saddle search and single point, in our DFT code, 4 runs (170 atoms): 33 to 40 s each on one H200.", "r²SCAN relaxation and single point, in our DFT code, 6 runs (170 atoms): 191 to 375 s each on 8 vCPUs (AMD EPYC).", "HSE06 relaxation and single point, in our DFT code, 4 runs (170 atoms): 21 to 28 s each on one H200.", "the whole cell's rough r²SCAN force constants, by finite differences, in our DFT code, 6 runs (170 atoms): 171 to 203 s each on one H200.", "single points in HSE06, DD-PBE0, HISS, with the search for lower states, in our DFT code, 2 runs (170 atoms): 56 to 118 s each on one H100.", "HSE06 saddle search and single point, in our DFT code (170 atoms): 33 s on one H100.", "HSE06 relaxation and single point, in our DFT code (170 atoms): 25 s on one H100.", "the whole cell's rough r²SCAN force constants, by finite differences, in our DFT code, 2 runs (170 atoms): 203 to 234 s each on one H100.", "single points in r²SCAN, HSE06, DD-PBE0, HISS, with the search for lower states, in our DFT code, 2 runs (170 atoms): 41 to 45 s each on one H100."]}